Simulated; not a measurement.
{"property": "ideal shear strength", "host": "Ti2AlN", "host_structure": "MAX-phase", "load": "shear on (1 0 -1 0) along [-1 2 -1 0]", "series": ["Ideal strengths of MAX-phase Ti2AlN", "The ideal strength of MAX-phase crystals in shear on (1 0 -1 0) along [-1 2 -1 0]"], "definition": "The crystal's (1 0 -1 0) planes, whose normal is z, are sheared evenly towards [-1 2 -1 0], which is x, with its atoms and the other five stresses relaxed. The ideal strength is the first peak of the true stress against the engineering strain, along a path that keeps the cell's periodicity and the symmetry that the load leaves. It is an upper bound for a crystal with no defects, and real ones usually fail far below it.", "method": "r²SCAN, PBEsol and RPBE each relaxed the crystal and followed its own path, in VASP 6.6.1 (a patched build), in a cell of 8 atoms with 1,024 k-points and Methfessel–Paxton smearing of 0.2 eV. All values are from plane waves to 600 eV and the PAW datasets Ti_sv_GW, Al and N_GW_new. Stresses were corrected for the basis's Pulay stress. An optimiser of ours relaxed whatever the load's symmetry leaves free, until what was left should change the stress by about 1% or 0.02 GPa, though a point, even the peak, can be some 6% high where the crystal is about to give way. The highest point was then nudged, within that symmetry, and relaxed again more tightly. A fall of under 2% or 0.12 GPa isn't counted as a peak. The peak is the highest calculated point, so its strain can be off by half a step, and its stress can be about 2% low. The runs had no spin, and at the highest stress a start from parallel moments found no lower state. r²SCAN's path was tested near its highest stress, and further back if it was unstable there. The test took the phonons by finite displacements (Phonopy), at the 3 wavevectors of a supercell of 24 atoms with 128 k-points, and long waves in every direction from the elastic constants under that stress. It misses instabilities at other wavevectors, and any that has healed by that strain. Wavevectors are in the conventional cell's reciprocal vectors. There is no spin–orbit coupling, zero-point motion or temperature.", "known_errors": "On the cases calculated so far, the main method missed its check against published measurements, most of them taken from abstracts or at second hand: a crystal's lowest limit in shear differed from the stress at an indenter's first pop-in by 38% (1.9 GPa) at the median of 22 crystals, and was the higher in 12, and the order was right in 83% of the pairs whose measurements differ by over 30%. In a sample of cases, a finer k-mesh with less smearing moved most peaks by under 1%, but several metals' by up to 7%. Where a curve pauses, the mesh can also decide whether that pause counts as the first peak, and so change the value severalfold. Single points in a second code, our DFT code, on the same structures gave most peak stresses within 2%, and all over 1 GPa within 6%. A metal's first slope is less certain than its peak. ", "peak_stress_GPa": {"r2SCAN": 22.2, "PBEsol": 22.0, "RPBE": 19.9}, "agreement": "The methods span 2.3 GPa, or 11% of their mean size.", "strain_at_the_peak_percent": {"r2SCAN": 24.5, "PBEsol": 24.5, "RPBE": 24.5}, "how_the_path_ends": {"r2SCAN, PBEsol and RPBE": "The stress passes through a smooth peak."}, "earlier_instability": "In r²SCAN no tested phonon or long wave is clearly unstable at a strain of 24.5%, where the stress is 100% of its highest.", "peak_stress_over_modulus_under_this_load_r2SCAN": 0.168, "unstrained_crystal": {"space_group": "P6_3/mmc (194)", "conventional_cell_to_which_the_indices_refer": {"r2SCAN": {"a_ang": 2.976, "c_ang": 13.617, "gamma": 120.0}, "PBEsol": {"a_ang": 2.964, "c_ang": 13.541, "gamma": 120.0}, "RPBE": {"a_ang": 3.012, "c_ang": 13.735, "gamma": 120.0}}, "modulus_under_this_load_from_the_elastic_constants_r2SCAN_GPa": 132, "the_same_from_a_parabola_through_the_path's_first_three_points_r2SCAN_GPa": 132, "structure_r2SCAN": {"cell_ang": [[-1.488, 0.0, 2.577], [2.976, 0.0, 0.0], [0.0, 13.617, 0.0]], "atoms_ang": ["Ti 1.488 7.974 0.859", "Ti 0.000 1.165 1.718", "Ti 0.000 5.643 1.718", "Ti 1.488 12.452 0.859", "Al 1.488 3.404 0.859", "Al 0.000 10.213 1.718", "N 0.000 0.000 0.000", "N 0.000 6.808 0.000"]}}, "path_r2SCAN": {"columns": ["strain_percent", "stress_GPa", "energy_meV_per_atom", "volume_change_percent", "strain_along_z_percent", "the_Al–Al_bond_that_stretches_most_ang"], "rows": ["0.0 | 0.0 | 0.0 | 0.0 | 0.0 | 2.976", "1.4 | 1.85 | 1.1 | 0.0 | 0.0 | 2.995", "3.5 | 4.6 | 6.6 | 0.0 | 0.1 | 3.024", "7.0 | 8.98 | 26.0 | 0.2 | 0.4 | 3.078", "10.5 | 12.8 | 57.1 | 0.5 | 0.9 | 3.139", "14.0 | 16.1 | 98.4 | 0.7 | 1.6 | 3.202", "17.5 | 19.1 | 148.8 | 0.9 | 2.3 | 3.267", "21.0 | 21.3 | 206.8 | 1.2 | 3.1 | 3.334", "24.5 | 22.2 | 270.4 | 1.2 | 3.9 | 3.4", "26.2 | 22.1 | 303.2 | 1.2 | 4.3 | 3.432", "28.0 | 20.8 | 335.6 | 0.9 | 4.7 | 3.463"]}, "tests_of_stability_r2SCAN": {"columns": ["strain_percent", "lowest_phonon", "stiffness_of_the_softest_long_wave_GPa"], "rows": ["24.5 | 2.51 THz at Γ | 2.6"]}, "path_PBEsol_strain_percent_and_stress_GPa": "0.0 0.0; 1.4 1.79; 3.5 4.43; 7.0 8.51; 10.5 12.2; 14.0 15.7; 17.5 18.8; 21.0 21.1; 24.5 22.0; 26.2 21.8; 28.0 20.6", "path_RPBE_strain_percent_and_stress_GPa": "0.0 0.0; 1.4 1.63; 3.5 4.05; 7.0 7.8; 10.5 11.1; 14.0 14.2; 17.5 17.0; 21.0 19.0; 24.5 19.9; 26.2 19.9; 28.0 16.5", "at_the_highest_stress_r2SCAN": {"space_group": "P2_1/m (11)", "stresses_xx_yy_zz_yz_xz_xy_GPa_tension_positive": [0.0, 0.0, 0.0, 0.0, 22.2, 0.0], "bonds_in_the_cell_with_their_lengths_unstrained_and_here_ang": ["2 Al–Al: 2.98 to 3.40", "4 Ti–N: 2.08 to 2.24", "4 Ti–N: 2.08 to 2.14", "4 Ti–Al: 2.82 to 2.90", "8 Ti–Al: 2.82 to 2.81", "2 Al–Al: 2.98 to 2.93", "4 Ti–N: 2.08 to 1.97", "2 Al–Al: 2.98 to 2.80"], "structure": {"cell_ang": [[-0.832, 0.0, 2.678], [2.926, 0.0, 0.0], [0.0, 13.487, 0.0]], "atoms_ang": ["Ti 1.661 7.918 0.940", "Ti 0.434 1.175 1.738", "Ti 0.434 5.569 1.738", "Ti 1.661 12.313 0.940", "Al 1.987 3.372 0.663", "Al 0.108 10.115 2.015", "N 0.000 0.000 0.000", "N 0.000 6.744 0.000"]}}, "run_times": ["r²SCAN relaxation of the crystal, in VASP (8 atoms): 540 s on 32 vCPUs (AMD EPYC).", "r²SCAN relaxations along the path, in VASP, 3 runs (8 atoms): 1,078 to 1,293 s each on 32 vCPUs (AMD EPYC, Intel Xeon).", "r²SCAN single point at the peak, and a trial of moments, in VASP (8 atoms): 775 s on 32 vCPUs (AMD EPYC).", "r²SCAN phonons and stiffness of the unstrained crystal, in VASP (32 atoms): 13,838 s on 32 vCPUs (AMD EPYC).", "r²SCAN phonons and stiffness of the strained crystal, in VASP (24 atoms): 13,539 s on 32 vCPUs (Intel Xeon).", "PBEsol relaxation of the crystal, in VASP (8 atoms): 141 s on 32 vCPUs (AMD EPYC).", "PBEsol relaxations along the path, in VASP, 2 runs (8 atoms): 440 to 1,352 s each on 32 vCPUs (AMD EPYC).", "RPBE relaxation of the crystal, in VASP (8 atoms): 120 s on 32 vCPUs (AMD EPYC).", "RPBE relaxations along the path, in VASP, 2 runs (8 atoms): 1,073 to 1,428 s each on 32 vCPUs (AMD EPYC)."]}